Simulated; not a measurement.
{"formula": "KV2AsO8", "space_group": "C2/m", "property": "band gap", "method": {"name": "HSE06, without phonons or spin–orbit coupling, but for the values that name the coupling", "program": "dft"}, "notes": ["HSE06's band edges were sought on its k-mesh, at points where the ground state's bands lie at or near their edges, and where its own levels pointed to a narrower gap. So a place that symmetry doesn't fix is usually taken from those bands, and is only rough.", "Coordinates of k are in the reciprocal axes of the conventional cell."], "values": {"band_gap_eV": 4.06, "gap_type": "indirect", "valence_top_at": "zone-boundary point k = (0, 0, 0.5)", "conduction_bottom_at": "zone-boundary point k = (0.5, 0.5, −0.5)", "least_direct_gap_eV": 4.4, "least_direct_gap_at": "near k = (0.98, 0.28, 0.03)", "band_gap_with_spin_orbit_eV": 4.06}, "structure": {"cell": {"a": 8.491, "b": 5.437, "c": 7.625, "beta": 94.13}, "sites": [["K", "2a", 0, 0, 0], ["V", "4i", 0.371, 0, 0.6949], ["As", "2c", 0, 0, 0.5], ["O", "4i", 0.2139, 0, 0.5402], ["O", "4i", 0.3178, 0, 0.893], ["O", "8j", 0.0145, 0.232, 0.3301]], "relaxed_in": "r²SCAN", "starting_structure": "a guess, made by putting other elements into another crystal's structure, and relaxing or resizing it with learned potentials"}, "ground_state": {"method": "r²SCAN", "program": "dft", "energy_above_hull_meV_per_atom": 3, "band_gap_eV": 2.87, "magnetic_order": "none"}, "notes_on_the_results": {"notes": ["Spin–orbit coupling doesn't change the gap in r²SCAN on this structure, and so is taken not to change HSE06's."], "on_the_method": {"known_error": "In our tests on 35 oxides of early transition metals to which it gave over 4 eV, HSE06's gap was always wider than the measured one, mostly an edge of absorption, by 1.0 eV on average."}}, "run_times": {"this_property": ["HSE06 single point with band energies (12 atoms, 63 k-points, bands at 8 k-points): 31 s on 16 vCPUs (Intel Xeon).", "r²SCAN+SOC single point with band energies (12 atoms, 63 k-points, with a search for the band edges over many further k-points): 16 s on 16 vCPUs (Intel Xeon).", "Together these used 13 vCPU-minutes.", "Of these, the runs added for a study of the band edges with spin–orbit coupling (methods run: r²SCAN+SOC) used 4.3 vCPU-minutes.", "A calculation may also rest on runs that weren't added for it."]}}